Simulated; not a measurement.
{"material": "Fd-3m ZrW₂(110) on R3c BiFeO₃(11-20)", "family": "metals on semiconductors and insulators", "design": {"substrate": "BiFeO3", "film": "ZrW2", "fit": 1}, "method": "One abrupt interface between two stoichiometric slabs in vacuum, at 0 K, with the film strained to the substrate. Indices are on the axes of each space group's standard setting. Each crystal was relaxed beforehand in r²SCAN+rVV10 in VASP. The learned potential PET-MAD ranked its faces and endings, and with D3 chose the arrangement, and but for magnetic metals and some other magnets set the film's thinning and inner displacements and each slab's far face, which DFT holds as they are. r²SCAN+rVV10 in our DFT code (PAW, 480 eV, dipole correction) relaxed up to 6 Å on each side of the interface, and the same atoms of each slab alone, for up to three pairs of endings. The values are those of the pair with the highest work of separation less the cost of its two cuts, which is the potential's less what the bare slabs gain in DFT. Band edges are those of the unstrained bulk crystals in HSE06, plus any spin–orbit shift from r²SCAN in VASP, lined up by the atoms' potentials in each slab's middle, and followed to the interface along any field there.", "check_against_measurements": {"summary": "The barriers were compared with published measurements on 249 pairs, whatever face was measured and with a pair's two barriers related by its measured gap, and were 0.45 eV off for electrons and 0.53 for holes (root mean square), with the largest misses on wide gaps. Their differences between two substrates under one metal beat predicting none, though for electrons only narrowly without the gaps of over 5 eV, but those between two metals on one substrate didn't: they were 0.44 eV off against 0.38, though 70% of those measured at 0.2 eV or more had the right sign. The works were compared with those of 62 pairs, mostly from liquid drops on ceramics or glass and then raised by 28% (the median by which the solid metals' calculated surface energies exceed their liquids' measured surface tensions), and were 0.76 J/m² too high on average, most of all on nitrides, SiC and diamond, and their differences were worse than predicting none (1.04 against 0.54 J/m²). The dipole is unchecked. Where two metals' barriers were calculated to differ by 0.65 eV or more, the measured difference was typically a third of that, so a ranking of metals is the calculation's, and may not hold in real contacts. The 25 electron barriers that were calculated at 0.6 eV or less, with 1.5 eV or more for holes, were 0.5 eV too low on average. About a fifth of the library was added after this comparison: most of its magnets, ordered alloys and semimetals, every crystal of over 24 atoms, and those with Pr, Nd or a noble gas. Eleven electron barriers with those metals, seven of them Cr's, were then 0.77 eV off, or 0.43 without Cr on BN, which was 2.2 eV too low. Three more were stopped unfinished.", "properties": {"electron barrier": {"bar": "missed, with an error in a change of substrate of 0.63 eV, against a bar of 0.40 and 1.31 for predicting no change", "least_change_taken_as_resolved": "0.65 eV"}, "hole barrier": {"bar": "missed, with an error in a change of substrate of 0.80 eV, against a bar of 0.40 and 1.71 for predicting no change", "least_change_taken_as_resolved": "0.8 eV"}}, "failed": {"a barrier's change between two metals on one substrate": "an error of 0.44 eV, against a bar of 0.40 and 0.38 for predicting no change", "work of separation": "an error in a change of 1.04 J/m², against a bar of 0.45 and 0.54 for predicting no change"}}, "known_limit": "Against measurements of liquid metals on crystals with a gap, this method's works of separation did worse than predicting no change. They are those of ideal, clean faces, and can be many times the measured ones, above all on diamond, SiC and nitrides. Our DFT code often warns that a k-mesh, which is shifted off Γ, lacks the crystal's symmetry. For 107 bulk crystals with that warning, the HSE06 gaps were within 0.1 eV of VASP's. Its effect on the slabs is untested.", "warnings": ["HSE06 can miss a magnet's gap by over 1 eV. It makes those of iron(III)'s and chromium(III)'s oxides too wide, and those of manganese(II)'s compounds too narrow.", "Nothing tests how far the two crystals would react in time, or whether this interface could be grown. Other faces, endings or oxygen contents can give very different values."], "caution": "Some of these results are doubtful; see the notes after them.", "substrate": {"formula": "BiFeO3", "space_group": "R3c", "lattice_lengths_A": [5.558, 5.558, 13.717], "face": "(11-20)", "cells_in_the_ending": 1, "outer_planes_before_relaxing": "O, O at 0.4 Å, O at 1.3 Å, Bi₂Fe₂ at 1.7 Å (the cut goes through a plane of O₂, and leaves it partly filled, with O)", "on_the_relaxed_bare_face": "each element's outermost atom lies at a depth of 0.0 Å for O, 0.9 Å for Bi and 1.2 Å for Fe", "space_group_note": "The group is that without the spins. The cell was relaxed in a magnetic order of lower symmetry.", "hse06_gap_eV": 3.38, "r2scan_rvv10_gap_without_spin_orbit_coupling_eV": 1.89, "spin_orbit_coupling_included": false, "bare_ionisation_energy_eV": 7.25, "bare_electron_affinity_eV": 3.87}, "film": {"formula": "ZrW2", "space_group": "Fd-3m", "lattice_lengths_A": [7.607, 7.607, 7.607], "face": "(110)", "cells_in_the_ending": 1, "outer_planes_before_relaxing": "Zr₂W₂, W₂ at 1.3 Å, Zr₂W₂ at 2.7 Å", "on_the_relaxed_bare_face": "each element's outermost atom lies at a depth of 0.0 Å for W and 0.0 Å for Zr", "note": "The lattice lengths are the unstrained crystal's, and the bare levels the strained film's.", "bare_work_function_eV": 3.92}, "fit": "1 cell of ZrW₂(110) on 1 of BiFeO₃(11-20), with [1-10] along [1-10-1], in 44.0 Å² and 100 atoms; the film is strained by +4.1% and +3.3% in the plane and −2.5% along its normal", "values": {"electron_barrier_eV": 1.08, "hole_barrier_eV": 2.3, "work_of_separation_J_per_m2": 4.45, "shortest_distance_across_A": 2.0, "interface_dipole_eV": -1.03}, "standard_errors": {"work_of_separation_J_per_m2": 0.05, "electron_barrier_eV": 0.16, "hole_barrier_eV": 0.16, "interface_dipole_eV": 1.1, "shortest_distance_across_A": 0.04}, "definitions": {"electron_barrier_eV": "The substrate's conduction edge less the Fermi level.", "hole_barrier_eV": "The Fermi level less the substrate's valence edge.", "work_of_separation_J_per_m2": "The energy to part the interface into two relaxed slabs, with the film still strained.", "shortest_distance_across_A": "The shortest distance between an atom of the substrate and one of the film.", "interface_dipole_eV": "How far joining raises the film's levels against the substrate's, from where a common vacuum level puts them.", "standard_errors": "Rough allowances for tied endings, a field in a slab, charge in r²SCAN's bands or a semimetal's gap on the k-mesh. They aren't statistical, and leave out the method's own error."}, "search": ["the learned potential PET-MAD, with D3's dispersion, relaxed 96 placings of 9 pairs of endings, and has a work of separation of 4.11 J/m² for this one", "BiFeO₃ ends, before relaxing and in one cell of its face, in O, O at 0.4 Å, O at 1.3 Å, Bi₂Fe₂ at 1.7 Å (the cut goes through a plane of O₂, and leaves it partly filled, with O)", "ZrW₂ ends, before relaxing and in one cell of its face, in Zr₂W₂, W₂ at 1.3 Å, Zr₂W₂ at 2.7 Å", "the potential has no spin, and was given Ga in place of Fe"], "other_endings": ["in the same DFT with BiFeO₃ ending in O, O at 0.4 Å, O at 1.1 Å, Bi₂Fe₂ at 1.5 Å (the cut goes through a plane of O₃, and leaves it partly filled, with O) and ZrW₂ ending in W, Zr₂W₂ at 1.3 Å, W₂ at 2.7 Å (the cut goes through a plane of W₂, and leaves it partly filled, with W), which ranks 0.01 J/m² behind: electron barrier 0.76 eV, hole barrier 2.62 eV, dipole +0.69 eV and work of separation 4.43 J/m², with a bare ionisation energy of 6.02 eV for BiFeO₃, a bare work function of 4.09 eV for ZrW₂ and W–O nearest across (its joined cell's furthest atom, of O, moved 2.69 Å; less sure, for charge in r²SCAN's own bands, a rearranged joined cell, a rearranged bare slab and the start of a reaction or of mixing)", "in the same DFT with BiFeO₃ ending in O₂, O at 0.9 Å, Bi₂Fe₂ at 1.3 Å, O at 1.7 Å (the cut goes through a plane of O₃, and leaves it partly filled, with O₂) and ZrW₂ ending in W, Zr₂W₂ at 1.3 Å, W₂ at 2.7 Å (the cut goes through a plane of W₂, and leaves it partly filled, with W), which ranks 0.11 J/m² behind: electron barrier 0.88 eV, hole barrier 2.50 eV, dipole +1.17 eV and work of separation 4.35 J/m², with a bare ionisation energy of 5.42 eV for BiFeO₃, a bare work function of 4.09 eV for ZrW₂ and W–O nearest across (its joined cell's furthest atom, of O, moved 2.09 Å; less sure, for a rearranged joined cell, a rearranged bare slab and the start of a reaction or of mixing)", "another pair of endings ties with the first, in this ranking or in the potential's alone, so its values could have come first"], "bonding": "shortest distance across 2.00 Å (W–O, the film's atom first); contacts within 1.17 times their covalent radii and 0.7 Å of both atoms' shortest: W–O 9.1 per nm² at 2.00–2.29 Å, Zr–O 11.4 per nm² at 2.06–2.29 Å, W–Bi 2.3 per nm² at 2.85 Å", "magnetism": ["bulk BiFeO₃ is antiferromagnetic, with 4.0 µB on Fe, which came lowest from 6 collinear starts in VASP's r²SCAN before it was relaxed, by 89 meV for each magnetic atom; longer and non-collinear orders weren't tried, and the real crystal's may differ", "in our DFT code's spheres, which differ from VASP's, its magnetic atoms nearest the interface have 3.3 to 3.5 µB on Fe, against 3.5 to 3.6 µB on Fe at the bare face; inside the slab they have 3.7 µB on Fe", "BiFeO₃'s cells are counted as magnetic ones, and its slab's moments needn't cancel", "BiFeO₃'s edges leave out spin–orbit coupling", "with spins started as in the bulk, the joined cell has 0.4 µB, and its parts 0.0"], "moments_of_the_structures_atoms_bohr_magnetons": [0.14, -0.21, -0.03, 0.0, -0.0, 3.59, -3.48, 0.12, 0.01, 0.09, -0.07, -0.08, -0.06, 0.0, 0.0, 3.72, -3.72, 0.06, 0.08, 0.07, -0.09, -0.07, -0.06, 0.0, 0.0, 3.72, -3.74, 0.06, 0.06, 0.07, -0.06, -0.07, -0.06, -0.0, 0.0, 3.74, -3.74, 0.06, 0.07, 0.06, -0.07, -0.06, -0.07, -0.0, 0.0, 3.74, -3.74, 0.07, 0.04, 0.1, -0.03, -0.09, -0.04, -0.0, 0.0, 3.67, -3.7, 0.03, 0.07, 0.0, -0.03, 0.04, 0.01, -0.01, 0.0, 3.53, -3.26, 0.08, 0.0, -0.05, 0.0, -0.0, 0.0, -0.0, -0.0, -0.0, -0.0, 0.0, -0.0, 0.0, -0.0, 0.0, 0.0, 0.0, 0.0, -0.0, 0.0, 0.0, 0.0, -0.0, 0.0, 0.0, -0.0, -0.0, 0.01, -0.0, -0.0, -0.01, -0.02, 0.01], "structure": {"cell_A": [[5.586, 0.0, 0.0], [0.056, 7.88, 0.0], [0.0, 0.0, 46.08]], "symbols": "O O O Bi Bi Fe Fe O O O O O O Bi Bi Fe Fe O O O O O O Bi Bi Fe Fe O O O O O O Bi Bi Fe Fe O O O O O O Bi Bi Fe Fe O O O O O O Bi Bi Fe Fe O O O O O O Bi Bi Fe Fe O O O W W Zr Zr W W W W Zr Zr W W W W Zr Zr W W W W Zr Zr W W W W Zr Zr W W", "substrate_atoms": 70, "positions_from_the_learned_potential_A": [[4.06, 2.03, 7.19], [4.91, 6.39, 7.02], [0.68, 3.94, 7.66], [2.9, 3.82, 8.14], [3.66, 0.0, 7.9], [0.04, 2.31, 8.33], [0.36, 5.73, 8.34], [0.05, 0.49, 8.68], [2.01, 5.81, 9.27], [4.42, 2.89, 9.67], [1.8, 2.57, 9.55], [4.82, 5.99, 9.88], [3.38, 0.29, 10.56], [5.58, 0.07, 11.0], [5.56, 4.09, 11.14], [3.05, 6.15, 10.89], [3.07, 2.18, 10.96], [3.35, 4.31, 11.46], [4.87, 2.12, 12.14], [1.76, 6.57, 12.26], [4.55, 6.59, 12.49], [2.11, 2.11, 12.63], [0.61, 4.24, 13.38], [2.86, 3.97, 13.76], [2.83, 0.03, 13.76], [0.33, 2.19, 13.76], [0.36, 6.13, 13.76], [0.58, 0.3, 14.14], [2.14, 6.05, 14.88], [4.52, 2.65, 15.03], [1.73, 2.65, 15.27], [4.93, 6.05, 15.41], [3.37, 0.3, 16.15], [0.04, 0.03, 16.54], [0.07, 3.97, 16.54], [3.15, 6.13, 16.54], [3.13, 2.19, 16.54], [3.4, 4.24, 16.92], [4.9, 2.11, 17.66], [1.76, 6.59, 17.81], [4.55, 6.59, 18.05], [2.11, 2.11, 18.19], [0.61, 4.24, 18.93], [2.86, 3.97, 19.32], [2.83, 0.03, 19.32], [0.33, 2.19, 19.32], [0.36, 6.13, 19.32], [0.58, 0.3, 19.7], [2.14, 6.05, 20.44], [4.64, 2.48, 20.68], [1.73, 2.71, 20.73], [4.83, 6.16, 20.9], [3.13, 0.47, 21.77], [5.35, 0.13, 21.94], [0.08, 3.98, 21.85], [2.95, 5.96, 22.18], [2.83, 2.3, 22.32], [3.43, 4.13, 22.37], [4.14, 1.81, 23.95], [1.33, 6.28, 23.16], [4.22, 6.61, 23.53], [1.18, 2.43, 23.29], [5.38, 4.21, 25.16], [2.55, 5.08, 25.98], [2.76, 0.22, 24.8], [0.07, 2.41, 24.79], [0.08, 5.89, 24.45], [1.17, 1.57, 26.08], [4.56, 2.61, 27.06], [5.41, 6.67, 26.22], [2.52, 5.54, 39.06], [5.25, 1.53, 39.06], [2.48, 2.55, 37.85], [5.29, 4.51, 37.85], [1.12, 7.47, 37.98], [3.91, 7.47, 37.98], [5.27, 1.58, 36.64], [2.5, 5.48, 36.64], [5.3, 6.49, 35.34], [2.46, 0.56, 35.34], [3.89, 3.53, 35.3], [1.09, 3.53, 35.3], [2.5, 5.5, 33.98], [5.26, 1.56, 33.98], [2.48, 2.56, 32.67], [5.28, 4.51, 32.67], [1.12, 7.47, 32.67], [3.91, 7.47, 32.67], [5.27, 1.55, 31.35], [2.5, 5.5, 31.38], [5.32, 6.5, 30.05], [2.49, 0.58, 30.06], [3.87, 3.55, 30.11], [1.08, 3.52, 30.01], [2.48, 5.49, 28.75], [5.25, 1.57, 28.67], [2.54, 2.44, 27.46], [5.27, 4.58, 27.38], [1.13, 7.5, 27.55], [3.9, 7.36, 27.5]], "relaxed_positions_A": [[4.06, 2.03, 7.19], [4.91, 6.39, 7.02], [0.68, 3.94, 7.66], [2.9, 3.82, 8.14], [3.66, 0.0, 7.9], [0.04, 2.31, 8.33], [0.36, 5.73, 8.34], [0.05, 0.49, 8.68], [2.01, 5.81, 9.27], [4.42, 2.89, 9.67], [1.8, 2.57, 9.55], [4.82, 5.99, 9.88], [3.38, 0.29, 10.56], [5.58, 0.07, 11.0], [5.56, 4.09, 11.14], [3.05, 6.15, 10.89], [3.07, 2.18, 10.96], [3.35, 4.31, 11.46], [4.87, 2.12, 12.14], [1.76, 6.57, 12.26], [4.55, 6.59, 12.49], [2.11, 2.11, 12.63], [0.61, 4.24, 13.38], [2.86, 3.97, 13.76], [2.83, 0.03, 13.76], [0.33, 2.19, 13.76], [0.36, 6.13, 13.76], [0.58, 0.3, 14.14], [2.14, 6.05, 14.88], [4.52, 2.65, 15.03], [1.73, 2.65, 15.27], [4.93, 6.05, 15.41], [3.37, 0.3, 16.15], [0.04, 0.03, 16.54], [0.07, 3.97, 16.54], [3.15, 6.13, 16.54], [3.13, 2.19, 16.54], [3.4, 4.24, 16.92], [4.9, 2.11, 17.66], [1.76, 6.59, 17.81], [4.55, 6.59, 18.05], [2.11, 2.11, 18.19], [0.61, 4.24, 18.93], [2.86, 3.97, 19.32], [2.83, 0.03, 19.32], [0.33, 2.19, 19.32], [0.36, 6.13, 19.32], [0.58, 0.3, 19.7], [2.14, 6.05, 20.44], [4.61, 2.52, 20.72], [1.74, 2.74, 20.76], [4.87, 6.12, 20.95], [3.17, 0.37, 21.7], [5.36, 0.13, 22.01], [0.06, 4.04, 21.92], [2.99, 6.08, 22.18], [2.89, 2.34, 22.33], [3.44, 4.23, 22.41], [4.19, 1.82, 23.81], [1.32, 6.2, 23.08], [4.29, 6.75, 23.64], [1.28, 2.44, 23.39], [5.42, 4.2, 25.23], [2.56, 5.11, 25.95], [2.82, 0.26, 24.86], [0.09, 2.39, 24.83], [0.21, 5.9, 24.51], [1.1, 1.46, 26.23], [4.53, 2.7, 27.19], [5.34, 6.66, 26.35], [2.54, 5.53, 39.08], [5.27, 1.52, 39.08], [2.51, 2.54, 37.88], [5.31, 4.5, 37.88], [1.14, 7.46, 38.01], [3.94, 7.46, 38.01], [5.29, 1.57, 36.66], [2.53, 5.47, 36.66], [5.32, 6.48, 35.36], [2.49, 0.55, 35.36], [3.91, 3.52, 35.32], [1.11, 3.52, 35.32], [2.52, 5.49, 34.01], [5.29, 1.55, 34.01], [2.5, 2.55, 32.7], [5.31, 4.5, 32.7], [1.14, 7.46, 32.7], [3.93, 7.46, 32.7], [5.28, 1.54, 31.38], [2.52, 5.48, 31.4], [5.34, 6.5, 30.1], [2.5, 0.56, 30.1], [3.88, 3.54, 30.13], [1.1, 3.49, 30.03], [2.48, 5.49, 28.77], [5.26, 1.57, 28.7], [2.52, 2.38, 27.48], [5.3, 4.63, 27.39], [1.09, 7.5, 27.59], [3.86, 7.4, 27.56]], "largest_force_eV_per_A": 0.071}, "notes_on_the_results": {"warnings": ["BiFeO₃'s bare levels, and so the dipole, are those of its partly filled plane, and may be far from a real surface's. So may the line-up, where the crystals hardly bond.", "The joined cell has rearranged, moving an atom of Bi in BiFeO₃ by 1.6 Å, and another search could end elsewhere.", "The crystals have begun to react or mix, and the values include that. These atoms have lost at least half of their shortest bonds to their own crystal, and are bonded to the other: 1 Bi of BiFeO₃ (from O to W), 1 O of BiFeO₃ (from Fe to Zr) and 1 O of BiFeO₃ (from Fe to W)."]}, "run_times": ["structure search with the learned potential PET-MAD and D3 (100 atoms): 824 s on 16 vCPUs (AMD EPYC).", "r²SCAN+rVV10 potentials and edges of a bulk crystal in our DFT code (10 atoms): 40 s on 16 vCPUs (AMD EPYC).", "HSE06 band edges of a bulk crystal in our DFT code (10 atoms): 28 s on 16 vCPUs (AMD EPYC).", "r²SCAN+rVV10 relaxation of a slab in our DFT code, 10 runs (30 to 100 atoms): 87 to 3,760 s each on 16 vCPUs (AMD EPYC).", "r²SCAN+rVV10 single point of a slab in our DFT code, 3 runs (100 atoms): 249 to 1,192 s each on 60 vCPUs (AMD EPYC, Intel Xeon).", "r²SCAN+rVV10 single point of a slab in our DFT code, 5 runs (30 to 70 atoms): 29 to 352 s each on 16 vCPUs (AMD EPYC)."]}